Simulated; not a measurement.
{"material": "Pbca PdSe₂(001) on P2₁/m ZrSe₃(101)", "family": "junctions of semiconductors and insulators", "design": {"substrate": "ZrSe3", "film": "PdSe2", "fit": 1}, "method": "One abrupt interface between two stoichiometric slabs in vacuum, at 0 K, with the film strained to the substrate. Indices are on the axes of each space group's standard setting. Each crystal was relaxed beforehand in r²SCAN+rVV10 in VASP. The learned potential PET-MAD ranked its faces and endings, and with D3 chose the arrangement, and but for magnetic metals and some other magnets set the film's thinning and inner displacements and each slab's far face, which DFT holds as they are. r²SCAN+rVV10 in our DFT code (PAW, 480 eV, dipole correction) relaxed up to 6 Å on each side of the interface, and the same atoms of each slab alone, for up to three pairs of endings. The values are those of the pair with the highest work of separation less the cost of its two cuts, which is the potential's less what the bare slabs gain in DFT. Band edges are those of the unstrained bulk crystals in HSE06, plus any spin–orbit shift, lined up by the atoms' potentials in each slab's middle, and followed to the interface along any field there. The spin–orbit shifts of PdSe₂ are HSE06's own, on that build. They're how far the whole zone's edges move, against the mean potential, when the coupling is turned on. The spin–orbit shifts of ZrSe₃ are from r²SCAN in VASP.", "check_against_measurements": {"summary": "The valence offsets were compared with published measurements on 103 pairs, whatever face was measured, and the conduction offsets on 40, many of them derived from measured gaps. They were 0.91 and 0.93 eV off (root mean square). Half of the valence offsets were within 0.38 eV, but 19 missed by over 1 eV, and the worst by 3.9 eV. Sorted afterwards, those with a face that is said to be made neutral by a partly filled plane, or with a warning of a field, did no better than predicting no change, and those with a gap of over 6 eV were about 1.2 eV off. The work and the dipole are unchecked. About a fifth of the library was added after this comparison: most of its magnets, ordered alloys and semimetals, every crystal of over 24 atoms, and those with Pr, Nd or a noble gas.", "properties": {"valence offset": {"bar": "missed, with a mean error in a change of 0.92 eV, against a bar of 0.35 and 1.76 for predicting no change", "least_change_taken_as_resolved": "0.95 eV"}, "conduction offset": {"bar": "missed, with a mean error in a change of 0.70 eV, against a bar of 0.35 and 1.42 for predicting no change", "least_change_taken_as_resolved": "0.95 eV"}}}, "warnings": ["Nothing tests how far the two crystals would react in time, or whether this interface could be grown. Other faces, endings or oxygen contents can give very different values."], "caution": "Some of these results are doubtful; see the notes after them.", "substrate": {"formula": "ZrSe3", "space_group": "P2_1/m", "lattice_lengths_A": [5.418, 3.761, 9.544], "face": "(101)", "cells_in_the_ending": 1, "outer_planes_before_relaxing": "Se₂, ZrSe at 1.4 Å, ZrSe at 1.9 Å", "on_the_relaxed_bare_face": "each element's outermost atom lies at a depth of 0.0 Å for Se and 1.5 Å for Zr", "hse06_gap_eV": 0.94, "r2scan_rvv10_gap_without_spin_orbit_coupling_eV": 0.56, "spin_orbit_coupling_included": true, "bare_ionisation_energy_eV": 5.53, "bare_electron_affinity_eV": 4.58}, "film": {"formula": "PdSe2", "space_group": "Pbca", "lattice_lengths_A": [5.777, 5.901, 7.745], "face": "(001)", "cells_in_the_ending": 1, "outer_planes_before_relaxing": "Se₂, Pd₂ at 0.7 Å, Se₂ at 1.4 Å", "on_the_relaxed_bare_face": "each element's outermost atom lies at a depth of 0.0 Å for Se and 0.8 Å for Pd", "note": "The lattice lengths are the unstrained crystal's, and the bare levels the strained film's.", "hse06_gap_eV": 0.6, "r2scan_rvv10_gap_without_spin_orbit_coupling_eV": 0.07, "spin_orbit_coupling_included": true, "bare_ionisation_energy_eV": 4.97, "bare_electron_affinity_eV": 4.38}, "fit": "4 cells of PdSe₂(001) on 3 of ZrSe₃(101), with [100] along [010], in 130.5 Å² and 264 atoms; the film is strained by −2.0% and −2.3% in the plane and +4.3% along its normal", "values": {"valence_offset_eV": 0.5, "conduction_offset_eV": 0.15, "work_of_separation_J_per_m2": 0.27, "shortest_distance_across_A": 3.18, "interface_dipole_eV": -0.06, "alignment": "between types I and II, as the two conduction edges are nearly level"}, "standard_errors": {"valence_offset_eV": 0.2, "conduction_offset_eV": 0.2, "interface_dipole_eV": 0.2}, "definitions": {"valence_offset_eV": "The film's valence edge less the substrate's.", "conduction_offset_eV": "The film's conduction edge less the substrate's.", "work_of_separation_J_per_m2": "The energy to part the interface into two relaxed slabs, with the film still strained.", "shortest_distance_across_A": "The shortest distance between an atom of the substrate and one of the film.", "interface_dipole_eV": "How far joining raises the film's levels against the substrate's, from where a common vacuum level puts them.", "standard_errors": "Rough allowances for tied endings, a field in a slab, charge in r²SCAN's bands or a semimetal's gap on the k-mesh. They aren't statistical, and leave out the method's own error."}, "search": ["the learned potential PET-MAD, with D3's dispersion, relaxed 32 placings of 2 pairs of endings, and has a work of separation of 0.28 J/m² for this one", "ZrSe₃ ends, before relaxing and in one cell of its face, in Se₂, ZrSe at 1.4 Å, ZrSe at 1.9 Å", "PdSe₂ ends, before relaxing and in one cell of its face, in Se₂, Pd₂ at 0.7 Å, Se₂ at 1.4 Å"], "other_endings": ["in the same DFT with ZrSe₃ ending in Se, ZrSe at 1.9 Å (the cut goes through a plane of Se₂, and leaves it partly filled, with Se), which ranks 0.18 J/m² behind: valence offset +0.44 eV, conduction offset +0.10 eV, dipole +0.00 eV and work of separation 0.15 J/m², with a bare ionisation energy of 5.41 eV for ZrSe₃ and Se–Se nearest across (its joined cell's furthest atom, of Se, moved 0.71 Å; less sure, for charge in r²SCAN's own bands)"], "bonding": "shortest distance across 3.18 Å (Se–Se, the film's atom first); contacts within 1.17 times their covalent radii and 0.7 Å of both atoms' shortest: none", "structure": {"cell_A": [[11.283, 0.0, 0.0], [0.0, 11.568, 0.0], [0.0, 0.0, 60.48]], "symbols": "Se Se Zr Se Se Zr Se Se Se Se Zr Se Se Zr Se Se Se Se Zr Se Se Zr Se Se Se Se Zr Se Se Zr Se Se Se Se Zr Se Se Zr Se Se Se Se Zr Se Se Zr Se Se Se Se Zr Se Se Zr Se Se Se Se Zr Se Se Zr Se Se Se Se Zr Se Se Zr Se Se Se Se Zr Se Se Zr Se Se Se Se Zr Se Se Zr Se Se Se Se Zr Se Se Zr Se Se Se Se Zr Se Se Zr Se Se Se Se Zr Se Se Zr Se Se Se Se Zr Se Se Zr Se Se Se Se Pd Pd Se Se Se Se Pd Pd Se Se Se Se Pd Pd Se Se Se Se Pd Pd Se Se Se Se Pd Pd Se Se Se Se Pd Pd Se Se Se Se Pd Pd Se Se Se Se Pd Pd Se Se Se Se Pd Pd Se Se Se Se Pd Pd Se Se Se Se Pd Pd Se Se Se Se Pd Pd Se Se Se Se Pd Pd Se Se Se Se Pd Pd Se Se Se Se Pd Pd Se Se Se Se Pd Pd Se Se Se Se Pd Pd Se Se Se Se Pd Pd Se Se Se Se Pd Pd Se Se Se Se Pd Pd Se Se Se Se Pd Pd Se Se Se Se Pd Pd Se Se Se Se Pd Pd Se Se Se Se Pd Pd Se Se", "substrate_atoms": 120, "positions_from_the_learned_potential_A": [[0.94, 5.72, 7.56], [2.82, 8.68, 7.81], [0.94, 10.08, 9.09], [2.82, 0.55, 8.81], [0.94, 4.29, 9.42], [2.82, 6.31, 9.46], [0.94, 7.87, 10.7], [2.83, 11.0, 10.87], [0.94, 2.51, 12.06], [2.82, 5.49, 12.28], [0.94, 7.11, 13.44], [2.82, 9.13, 13.45], [0.94, 1.1, 13.94], [2.82, 3.13, 13.95], [0.94, 4.75, 15.1], [2.82, 7.73, 15.34], [0.94, 10.96, 16.48], [2.82, 2.37, 16.73], [0.94, 4.0, 17.87], [2.82, 6.02, 17.88], [0.94, 9.56, 18.38], [2.82, 0.01, 18.39], [0.94, 1.64, 19.53], [2.82, 4.62, 19.77], [0.94, 7.84, 20.92], [2.82, 10.82, 21.16], [0.94, 0.88, 22.3], [2.82, 2.9, 22.31], [0.94, 6.44, 22.81], [2.82, 8.47, 22.82], [0.94, 10.09, 23.96], [2.83, 1.5, 24.2], [0.93, 4.5, 25.58], [2.82, 7.7, 25.57], [0.93, 9.33, 26.75], [2.82, 11.34, 26.82], [0.92, 3.56, 27.75], [2.83, 5.53, 27.28], [0.94, 7.04, 28.43], [2.83, 9.84, 28.62], [4.7, 5.72, 7.56], [6.58, 8.68, 7.81], [4.7, 10.08, 9.09], [6.58, 0.55, 8.81], [4.7, 4.29, 9.42], [6.58, 6.31, 9.46], [4.7, 7.87, 10.7], [6.59, 11.0, 10.87], [4.7, 2.51, 12.06], [6.58, 5.49, 12.28], [4.7, 7.11, 13.44], [6.58, 9.13, 13.45], [4.7, 1.1, 13.94], [6.58, 3.13, 13.95], [4.7, 4.75, 15.1], [6.58, 7.73, 15.34], [4.7, 10.96, 16.48], [6.58, 2.37, 16.73], [4.7, 4.0, 17.87], [6.58, 6.02, 17.88], [4.7, 9.56, 18.38], [6.58, 0.01, 18.39], [4.7, 1.64, 19.53], [6.58, 4.62, 19.77], [4.7, 7.84, 20.92], [6.58, 10.82, 21.16], [4.7, 0.88, 22.3], [6.58, 2.9, 22.31], [4.7, 6.44, 22.81], [6.58, 8.47, 22.82], [4.7, 10.09, 23.96], [6.59, 1.51, 24.2], [4.7, 4.55, 25.55], [6.6, 7.71, 25.58], [4.7, 9.31, 26.75], [6.58, 11.35, 26.77], [4.72, 3.53, 27.68], [6.57, 5.57, 27.28], [4.69, 7.01, 28.5], [6.54, 9.96, 28.67], [8.47, 5.72, 7.56], [10.35, 8.68, 7.81], [8.46, 10.08, 9.09], [10.34, 0.55, 8.81], [8.46, 4.29, 9.42], [10.34, 6.31, 9.46], [8.46, 7.87, 10.7], [10.35, 11.0, 10.87], [8.46, 2.51, 12.06], [10.34, 5.49, 12.28], [8.46, 7.11, 13.44], [10.34, 9.13, 13.45], [8.46, 1.1, 13.94], [10.34, 3.13, 13.95], [8.46, 4.75, 15.1], [10.34, 7.73, 15.34], [8.46, 10.96, 16.48], [10.34, 2.37, 16.73], [8.46, 4.0, 17.87], [10.34, 6.02, 17.88], [8.46, 9.56, 18.38], [10.34, 0.01, 18.39], [8.46, 1.64, 19.53], [10.34, 4.62, 19.77], [8.46, 7.84, 20.92], [10.34, 10.82, 21.16], [8.46, 0.88, 22.3], [10.34, 2.9, 22.31], [8.46, 6.44, 22.81], [10.34, 8.47, 22.82], [8.46, 10.09, 23.97], [10.35, 1.51, 24.2], [8.45, 4.49, 25.6], [10.33, 7.71, 25.57], [8.46, 9.34, 26.79], [10.33, 11.36, 26.8], [8.45, 3.58, 27.78], [10.33, 5.56, 27.28], [8.46, 7.07, 28.48], [10.39, 9.97, 28.69], [10.84, 11.14, 52.92], [9.21, 8.25, 52.92], [8.63, 6.04, 52.1], [5.77, 8.93, 52.1], [6.39, 6.69, 51.38], [8.01, 9.58, 51.38], [9.21, 6.62, 48.96], [10.83, 9.51, 48.96], [5.79, 5.95, 48.2], [8.61, 8.85, 48.2], [8.01, 11.08, 47.42], [6.39, 8.19, 47.42], [10.84, 11.09, 44.94], [9.22, 8.2, 44.94], [8.62, 5.96, 44.16], [5.8, 8.85, 44.17], [6.4, 6.62, 43.38], [8.01, 9.51, 43.38], [9.21, 6.61, 40.9], [10.83, 9.5, 40.9], [5.79, 5.95, 40.12], [8.61, 8.85, 40.12], [8.01, 11.08, 39.34], [6.39, 8.19, 39.34], [10.84, 11.09, 36.87], [9.22, 8.2, 36.87], [8.62, 5.96, 36.09], [5.8, 8.85, 36.09], [6.39, 6.63, 35.31], [8.01, 9.52, 35.32], [9.22, 6.63, 32.87], [10.83, 9.51, 32.99], [5.82, 5.96, 32.01], [8.62, 8.87, 32.14], [8.05, 11.11, 31.34], [6.45, 8.19, 31.29], [10.84, 5.36, 52.92], [9.21, 2.47, 52.92], [8.63, 0.25, 52.1], [5.77, 3.15, 52.1], [6.39, 0.91, 51.38], [8.01, 3.8, 51.38], [9.21, 0.83, 48.96], [10.83, 3.73, 48.96], [5.79, 0.17, 48.2], [8.61, 3.06, 48.2], [8.01, 5.29, 47.42], [6.39, 2.4, 47.42], [10.84, 5.31, 44.94], [9.22, 2.41, 44.94], [8.62, 0.17, 44.16], [5.8, 3.07, 44.17], [6.4, 0.84, 43.38], [8.01, 3.73, 43.38], [9.21, 0.83, 40.9], [10.83, 3.72, 40.9], [5.79, 0.17, 40.12], [8.61, 3.06, 40.12], [8.01, 5.29, 39.34], [6.39, 2.4, 39.34], [10.84, 5.31, 36.87], [9.22, 2.41, 36.87], [8.62, 0.17, 36.09], [5.8, 3.07, 36.09], [6.4, 0.85, 35.32], [8.01, 3.73, 35.31], [9.19, 0.83, 32.96], [10.83, 3.76, 32.88], [5.82, 0.18, 32.13], [8.59, 3.07, 32.19], [8.05, 5.25, 31.34], [6.41, 2.39, 31.3], [5.2, 11.14, 52.92], [3.56, 8.25, 52.92], [2.99, 6.04, 52.1], [0.13, 8.93, 52.1], [0.75, 6.69, 51.38], [2.37, 9.58, 51.38], [3.57, 6.62, 48.96], [5.19, 9.51, 48.96], [0.15, 5.95, 48.2], [2.97, 8.85, 48.2], [2.37, 11.08, 47.42], [0.75, 8.19, 47.42], [5.19, 11.09, 44.94], [3.58, 8.2, 44.94], [2.97, 5.96, 44.16], [0.16, 8.85, 44.17], [0.76, 6.62, 43.38], [2.37, 9.51, 43.38], [3.57, 6.61, 40.9], [5.19, 9.5, 40.9], [0.15, 5.95, 40.12], [2.97, 8.85, 40.12], [2.37, 11.08, 39.34], [0.75, 8.19, 39.34], [5.19, 11.09, 36.87], [3.58, 8.2, 36.87], [2.97, 5.96, 36.09], [0.16, 8.85, 36.09], [0.76, 6.63, 35.32], [2.38, 9.51, 35.32], [3.59, 6.62, 32.74], [5.21, 9.5, 32.82], [0.16, 5.97, 32.1], [2.97, 8.87, 32.08], [2.37, 11.14, 31.48], [0.71, 8.23, 31.36], [5.2, 5.36, 52.92], [3.56, 2.47, 52.92], [2.99, 0.25, 52.1], [0.13, 3.15, 52.1], [0.75, 0.91, 51.38], [2.37, 3.8, 51.38], [3.57, 0.83, 48.96], [5.19, 3.73, 48.96], [0.15, 0.17, 48.2], [2.97, 3.06, 48.2], [2.37, 5.29, 47.42], [0.75, 2.4, 47.42], [5.19, 5.31, 44.94], [3.58, 2.41, 44.94], [2.97, 0.17, 44.16], [0.16, 3.07, 44.17], [0.76, 0.84, 43.38], [2.37, 3.73, 43.38], [3.57, 0.83, 40.9], [5.19, 3.72, 40.9], [0.15, 0.17, 40.12], [2.97, 3.06, 40.12], [2.37, 5.29, 39.34], [0.75, 2.4, 39.34], [5.19, 5.31, 36.87], [3.58, 2.41, 36.87], [2.97, 0.17, 36.09], [0.16, 3.07, 36.09], [0.76, 0.85, 35.32], [2.38, 3.73, 35.31], [3.63, 0.88, 32.98], [5.21, 3.76, 32.81], [0.16, 0.19, 32.28], [2.96, 3.08, 32.15], [2.35, 5.25, 31.26], [0.74, 2.37, 31.38]], "relaxed_positions_A": [[0.94, 5.72, 7.56], [2.82, 8.68, 7.81], [0.94, 10.08, 9.09], [2.82, 0.55, 8.81], [0.94, 4.29, 9.42], [2.82, 6.31, 9.46], [0.94, 7.87, 10.7], [2.83, 11.0, 10.87], [0.94, 2.51, 12.06], [2.82, 5.49, 12.28], [0.94, 7.11, 13.44], [2.82, 9.13, 13.45], [0.94, 1.1, 13.94], [2.82, 3.13, 13.95], [0.94, 4.75, 15.1], [2.82, 7.73, 15.34], [0.94, 10.96, 16.48], [2.82, 2.37, 16.73], [0.94, 4.0, 17.87], [2.82, 6.02, 17.88], [0.94, 9.56, 18.38], [2.82, 0.01, 18.39], [0.94, 1.64, 19.53], [2.82, 4.62, 19.77], [0.94, 7.84, 20.92], [2.82, 10.82, 21.16], [0.94, 0.88, 22.3], [2.82, 2.9, 22.31], [0.94, 6.44, 22.81], [2.82, 8.47, 22.82], [0.94, 10.09, 23.96], [2.82, 1.5, 24.2], [0.93, 4.51, 25.57], [2.82, 7.69, 25.55], [0.93, 9.32, 26.73], [2.82, 11.34, 26.81], [0.91, 3.54, 27.73], [2.82, 5.52, 27.28], [0.93, 7.04, 28.41], [2.83, 9.81, 28.6], [4.7, 5.72, 7.56], [6.58, 8.68, 7.81], [4.7, 10.08, 9.09], [6.58, 0.55, 8.81], [4.7, 4.29, 9.42], [6.58, 6.31, 9.46], [4.7, 7.87, 10.7], [6.59, 11.0, 10.87], [4.7, 2.51, 12.06], [6.58, 5.49, 12.28], [4.7, 7.11, 13.44], [6.58, 9.13, 13.45], [4.7, 1.1, 13.94], [6.58, 3.13, 13.95], [4.7, 4.75, 15.1], [6.58, 7.73, 15.34], [4.7, 10.96, 16.48], [6.58, 2.37, 16.73], [4.7, 4.0, 17.87], [6.58, 6.02, 17.88], [4.7, 9.56, 18.38], [6.58, 0.01, 18.39], [4.7, 1.64, 19.53], [6.58, 4.62, 19.77], [4.7, 7.84, 20.92], [6.58, 10.82, 21.16], [4.7, 0.88, 22.3], [6.58, 2.9, 22.31], [4.7, 6.44, 22.81], [6.58, 8.47, 22.82], [4.7, 10.09, 23.96], [6.58, 1.51, 24.2], [4.7, 4.55, 25.54], [6.6, 7.71, 25.56], [4.7, 9.3, 26.73], [6.58, 11.34, 26.74], [4.72, 3.52, 27.66], [6.57, 5.57, 27.28], [4.69, 7.01, 28.49], [6.53, 9.96, 28.66], [8.47, 5.72, 7.56], [10.35, 8.68, 7.81], [8.46, 10.08, 9.09], [10.34, 0.55, 8.81], [8.46, 4.29, 9.42], [10.34, 6.31, 9.46], [8.46, 7.87, 10.7], [10.35, 11.0, 10.87], [8.46, 2.51, 12.06], [10.34, 5.49, 12.28], [8.46, 7.11, 13.44], [10.34, 9.13, 13.45], [8.46, 1.1, 13.94], [10.34, 3.13, 13.95], [8.46, 4.75, 15.1], [10.34, 7.73, 15.34], [8.46, 10.96, 16.48], [10.34, 2.37, 16.73], [8.46, 4.0, 17.87], [10.34, 6.02, 17.88], [8.46, 9.56, 18.38], [10.34, 0.01, 18.39], [8.46, 1.64, 19.53], [10.34, 4.62, 19.77], [8.46, 7.84, 20.92], [10.34, 10.82, 21.16], [8.46, 0.88, 22.3], [10.34, 2.9, 22.31], [8.46, 6.44, 22.81], [10.34, 8.47, 22.82], [8.46, 10.09, 23.97], [10.34, 1.5, 24.2], [8.45, 4.49, 25.58], [10.32, 7.71, 25.55], [8.46, 9.34, 26.78], [10.33, 11.35, 26.78], [8.45, 3.58, 27.77], [10.33, 5.56, 27.27], [8.46, 7.08, 28.46], [10.38, 9.96, 28.68], [10.84, 11.14, 52.93], [9.21, 8.24, 52.93], [8.64, 6.03, 52.11], [5.77, 8.92, 52.11], [6.4, 6.69, 51.39], [8.01, 9.58, 51.39], [9.22, 6.61, 48.98], [10.84, 9.5, 48.98], [5.79, 5.95, 48.21], [8.62, 8.84, 48.21], [8.01, 11.07, 47.43], [6.4, 8.18, 47.43], [10.84, 11.08, 44.96], [9.22, 8.19, 44.96], [8.62, 5.95, 44.18], [5.8, 8.85, 44.18], [6.41, 6.61, 43.39], [8.02, 9.51, 43.39], [9.22, 6.6, 40.92], [10.83, 9.49, 40.92], [5.79, 5.95, 40.13], [8.62, 8.84, 40.13], [8.01, 11.07, 39.35], [6.4, 8.18, 39.35], [10.84, 11.08, 36.88], [9.22, 8.19, 36.88], [8.62, 5.95, 36.1], [5.8, 8.85, 36.1], [6.4, 6.63, 35.32], [8.01, 9.52, 35.33], [9.24, 6.64, 32.86], [10.84, 9.53, 32.99], [5.82, 5.97, 32.03], [8.63, 8.88, 32.15], [8.05, 11.11, 31.36], [6.46, 8.19, 31.3], [10.84, 5.35, 52.93], [9.21, 2.46, 52.93], [8.64, 0.25, 52.11], [5.77, 3.14, 52.11], [6.4, 0.9, 51.39], [8.01, 3.79, 51.39], [9.22, 0.83, 48.98], [10.84, 3.72, 48.98], [5.79, 0.16, 48.21], [8.62, 3.06, 48.21], [8.01, 5.29, 47.43], [6.4, 2.4, 47.43], [10.84, 5.3, 44.96], [9.22, 2.41, 44.96], [8.62, 0.17, 44.18], [5.8, 3.06, 44.18], [6.41, 0.83, 43.39], [8.02, 3.72, 43.39], [9.22, 0.82, 40.92], [10.83, 3.71, 40.92], [5.79, 0.16, 40.13], [8.62, 3.06, 40.13], [8.01, 5.29, 39.35], [6.4, 2.4, 39.35], [10.84, 5.3, 36.88], [9.22, 2.41, 36.88], [8.62, 0.17, 36.1], [5.8, 3.06, 36.1], [6.41, 0.85, 35.33], [8.02, 3.74, 35.33], [9.2, 0.86, 32.97], [10.85, 3.77, 32.86], [5.82, 0.19, 32.14], [8.6, 3.07, 32.18], [8.04, 5.25, 31.33], [6.42, 2.38, 31.3], [5.2, 11.14, 52.93], [3.57, 8.24, 52.93], [2.99, 6.03, 52.11], [0.13, 8.92, 52.11], [0.76, 6.69, 51.39], [2.37, 9.58, 51.39], [3.57, 6.61, 48.98], [5.19, 9.5, 48.98], [0.15, 5.95, 48.21], [2.97, 8.84, 48.21], [2.37, 11.07, 47.43], [0.76, 8.18, 47.43], [5.2, 11.08, 44.96], [3.58, 8.19, 44.96], [2.98, 5.95, 44.18], [0.16, 8.85, 44.18], [0.76, 6.61, 43.39], [2.38, 9.51, 43.39], [3.58, 6.6, 40.92], [5.19, 9.49, 40.92], [0.15, 5.95, 40.13], [2.97, 8.84, 40.13], [2.37, 11.07, 39.35], [0.76, 8.18, 39.35], [5.2, 11.08, 36.88], [3.58, 8.19, 36.88], [2.98, 5.95, 36.1], [0.16, 8.85, 36.1], [0.77, 6.63, 35.32], [2.38, 9.52, 35.32], [3.58, 6.62, 32.73], [5.2, 9.51, 32.83], [0.17, 5.98, 32.07], [2.96, 8.87, 32.08], [2.37, 11.14, 31.46], [0.71, 8.23, 31.34], [5.2, 5.35, 52.93], [3.57, 2.46, 52.93], [2.99, 0.25, 52.11], [0.13, 3.14, 52.11], [0.76, 0.9, 51.39], [2.37, 3.79, 51.39], [3.57, 0.83, 48.98], [5.19, 3.72, 48.98], [0.15, 0.16, 48.21], [2.97, 3.06, 48.21], [2.37, 5.29, 47.43], [0.76, 2.4, 47.43], [5.2, 5.3, 44.96], [3.58, 2.41, 44.96], [2.98, 0.17, 44.18], [0.16, 3.06, 44.18], [0.76, 0.83, 43.39], [2.38, 3.72, 43.39], [3.58, 0.82, 40.92], [5.19, 3.71, 40.92], [0.15, 0.16, 40.13], [2.97, 3.06, 40.13], [2.37, 5.29, 39.35], [0.76, 2.4, 39.35], [5.2, 5.3, 36.88], [3.58, 2.41, 36.88], [2.98, 0.17, 36.1], [0.16, 3.06, 36.1], [0.77, 0.85, 35.33], [2.38, 3.74, 35.33], [3.62, 0.9, 32.97], [5.2, 3.77, 32.8], [0.16, 0.2, 32.26], [2.96, 3.08, 32.11], [2.35, 5.25, 31.22], [0.75, 2.37, 31.34]], "largest_force_eV_per_A": 0.022}, "notes_on_the_results": {"warnings": ["In r²SCAN's narrower gaps the two crystals' bands overlap, so charge that passes between them may make the offsets too small.", "The comparison with measurements had no search of the whole zone, and took every spin–orbit shift from r²SCAN, so it doesn't test how the edges of PdSe₂ are found here."]}, "run_times": ["structure search with the learned potential PET-MAD and D3 (264 atoms): 460 s on 16 vCPUs (AMD EPYC).", "r²SCAN+rVV10 potentials and edges of a bulk crystal in our DFT code, 2 runs (8 to 12 atoms): 7 to 10 s each on 16 vCPUs (AMD EPYC).", "HSE06 band edges of a bulk crystal in our DFT code, 2 runs (8 to 12 atoms): 9 to 19 s each on 16 vCPUs (AMD EPYC).", "r²SCAN+rVV10 relaxation of a slab in our DFT code, 2 runs (264 atoms): 677 to 1,410 s each on 60 vCPUs (AMD EPYC).", "r²SCAN+rVV10 single point of a slab in our DFT code, 2 runs (264 atoms): 313 to 374 s each on 60 vCPUs (AMD EPYC, Intel Xeon).", "r²SCAN+rVV10 relaxation of a slab in our DFT code, 3 runs (120 to 144 atoms): 191 to 461 s each on 16 vCPUs (AMD EPYC, Intel Xeon).", "r²SCAN+rVV10 single point of a slab in our DFT code, 3 runs (120 to 144 atoms): 61 to 120 s each on 16 vCPUs (AMD EPYC, Intel Xeon).", "r²SCAN+rVV10 relaxation of a slab in our DFT code, with no result as it stopped with an error, 4 runs: 658 to 894 s each on 16 vCPUs (Intel Xeon).", "r²SCAN+rVV10 single point of a slab in our DFT code, with no result as it stopped with an error, 4 runs: 675 to 730 s each on 16 vCPUs (AMD EPYC).", "HSE06 band edges of ZrSe₃, at listed points and over the zone, in our DFT code (8 atoms): 13 s on 16 vCPUs (AMD EPYC).", "HSE06 band edges of PdSe₂, at listed points and over the zone, in our DFT code (12 atoms): 21 s on 16 vCPUs (AMD EPYC).", "HSE06 band edges of PdSe₂ over the zone, without and with spin–orbit coupling, each started from r²SCAN, in our DFT code (12 atoms): 339 s on 16 vCPUs (Intel Xeon)."]}